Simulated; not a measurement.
{"material": "ScRuSi", "structure_type": "space group Pnma", "space_group": "Pnma (62)", "method": "Plane-wave PAW DFT, on a perfect, fully ordered crystal. r²SCAN, PBEsol and RPBE each relaxed it at 0 K within its space group, and searched its primitive cell for a lower electronic or magnetic state. Each keeps its own lattice. The main method is r²SCAN, whose lattice and moments any further method takes, with no such search. Spin–orbit coupling is left out unless it's named. The values are thermal means at 295 K over the interpolated bands' Fermi surface, of both spins. ρλ is the resistivity times the mean free path if every state has the same path, and at equal specularity and reflection a lower one usually means that walls and grain boundaries cost less. Its mean is that of the mean conductivity. The ballistic conductance is per area of the named plane. Sheets are counted in the double-zone scheme where the space group sticks bands together. A separate HSE06 run did search for a lower state, and the doubts give its result. These values have no lab check of their own.", "conventional_cell_by_method": {"r²SCAN": {"a_A": 6.6492, "b_A": 4.1573, "c_A": 6.9241}, "PBEsol": {"a_A": 6.585, "b_A": 4.1374, "c_A": 6.902}, "RPBE": {"a_A": 6.7036, "b_A": 4.1831, "c_A": 7.0457}}, "primitive_cell_in_r²SCAN": {"vectors_A": [[6.6492, 0.0, 0.0], [0.0, 4.1573, 0.0], [0.0, 0.0, 6.9241]], "fractional_sites": [["Sc", 0.0081, 0.25, 0.1876], ["Sc", 0.4919, 0.75, 0.6876], ["Sc", 0.9919, 0.75, 0.8124], ["Sc", 0.5081, 0.25, 0.3124], ["Ru", 0.3435, 0.25, 0.9385], ["Ru", 0.1565, 0.75, 0.4385], ["Ru", 0.6565, 0.75, 0.0615], ["Ru", 0.8435, 0.25, 0.5615], ["Si", 0.2037, 0.25, 0.6109], ["Si", 0.2963, 0.75, 0.1109], ["Si", 0.7963, 0.75, 0.3891], ["Si", 0.7037, 0.25, 0.8891]]}, "by_method": {"r²SCAN": {"rho_lambda_1e-16_ohm_m2": {"along a": 24.1, "along b": 9.76, "along c": 13.0, "mean": 13.6}, "ballistic_conductance_1e15_S_m2": {"(001)": 0.545, "(100)": 0.389, "(010)": 0.669, "(110)": 0.602, "(101)": 0.484, "(011)": 0.658, "(111)": 0.608, "mean over all planes": 0.552}, "area_of_both_spins_per_A2": 22.5, "mean_speed_1e5_m_s": 2.96, "states_per_eV_and_atom": 0.846}, "PBEsol": {"rho_lambda_1e-16_ohm_m2": {"along a": 22.4, "along b": 9.81, "along c": 13.2, "mean": 13.5}, "ballistic_conductance_1e15_S_m2": {"(001)": 0.542, "(100)": 0.404, "(010)": 0.672, "(110)": 0.607, "(101)": 0.489, "(011)": 0.654, "(111)": 0.608, "mean over all planes": 0.556}, "area_of_both_spins_per_A2": 22.7, "mean_speed_1e5_m_s": 2.82, "states_per_eV_and_atom": 0.872}, "RPBE": {"rho_lambda_1e-16_ohm_m2": {"along a": 24.1, "along b": 9.71, "along c": 13.6, "mean": 13.8}, "ballistic_conductance_1e15_S_m2": {"(001)": 0.525, "(100)": 0.384, "(010)": 0.671, "(110)": 0.604, "(101)": 0.472, "(011)": 0.65, "(111)": 0.602, "mean over all planes": 0.545}, "area_of_both_spins_per_A2": 22.2, "mean_speed_1e5_m_s": 2.72, "states_per_eV_and_atom": 0.936}, "r²SCAN with spin–orbit coupling": {"rho_lambda_1e-16_ohm_m2": {"along a": 25.1, "along b": 9.9, "along c": 13.7, "mean": 14.0}, "ballistic_conductance_1e15_S_m2": {"(001)": 0.518, "(100)": 0.371, "(010)": 0.656, "(110)": 0.588, "(101)": 0.465, "(011)": 0.641, "(111)": 0.592, "mean over all planes": 0.535}, "area_of_both_spins_per_A2": 21.8, "mean_speed_1e5_m_s": 2.88, "states_per_eV_and_atom": 0.844}, "LAK": {"rho_lambda_1e-16_ohm_m2": {"along a": 23.8, "along b": 10.0, "along c": 12.9, "mean": 13.7}, "ballistic_conductance_1e15_S_m2": {"(001)": 0.546, "(100)": 0.393, "(010)": 0.655, "(110)": 0.592, "(101)": 0.484, "(011)": 0.65, "(111)": 0.601, "mean over all planes": 0.549}, "area_of_both_spins_per_A2": 22.4, "mean_speed_1e5_m_s": 3.02, "states_per_eV_and_atom": 0.826}, "TASK": {"rho_lambda_1e-16_ohm_m2": {"along a": 24.6, "along b": 9.77, "along c": 13.1, "mean": 13.7}, "ballistic_conductance_1e15_S_m2": {"(001)": 0.539, "(100)": 0.384, "(010)": 0.665, "(110)": 0.599, "(101)": 0.478, "(011)": 0.655, "(111)": 0.605, "mean over all planes": 0.549}, "area_of_both_spins_per_A2": 22.4, "mean_speed_1e5_m_s": 3.18, "states_per_eV_and_atom": 0.786}, "HSE06": {"rho_lambda_1e-16_ohm_m2": {"along a": 25.5, "along b": 10.1, "along c": 13.1, "mean": 14.0}, "ballistic_conductance_1e15_S_m2": {"(001)": 0.532, "(100)": 0.374, "(010)": 0.639, "(110)": 0.579, "(101)": 0.468, "(011)": 0.641, "(111)": 0.591, "mean over all planes": 0.537}, "area_of_both_spins_per_A2": 21.9, "mean_speed_1e5_m_s": 3.52, "states_per_eV_and_atom": 0.7}}, "mean_rho_lambda": {"range_across_methods_as_percent_of_their_mean": 3.8, "over_copper's_in_the_same_functional": {"r²SCAN": 2.07, "PBEsol": 2.07, "RPBE": 1.99, "r²SCAN with spin–orbit coupling": 2.13, "LAK": 2.07, "TASK": 2.08, "HSE06": 2.12}}, "sheets_in_r²SCAN_at_0_K_with_at_least_1_percent_of_the_area": [{"copies": 1, "form": "open", "percent_of_the_area": 35.0, "mean_speed_1e5_m_s": 2.37}, {"copies": 1, "form": "open", "percent_of_the_area": 33.0, "mean_speed_1e5_m_s": 3.55}, {"copies": 1, "form": "open", "percent_of_the_area": 32.0, "mean_speed_1e5_m_s": 2.86}], "percent_of_the_projected_states_within_0.1_eV_of_the_Fermi_level_in_r²SCAN": {"Sc s": 1, "Sc p": 2, "Sc d": 37, "Ru s": 1, "Ru p": 3, "Ru d": 33, "Si s": 1, "Si p": 21, "Si d": 1}, "notes_on_the_results": {"doubts": ["In HSE06 the program warned of a possible lower state, with a gap or unpaired spins, though true metals can get that warning too. A search of the primitive cell found none."]}, "run_times": ["r²SCAN relaxation of the crystal, with a search for lower electronic states, in the DFT code (12 atoms): 309 s on 32 vCPUs (Intel Xeon).", "PBEsol relaxation of the crystal, with a search for lower electronic states, in the DFT code (12 atoms): 193 s on 32 vCPUs (Intel Xeon).", "RPBE relaxation of the crystal, with a search for lower electronic states, in the DFT code (12 atoms): 133 s on 32 vCPUs (AMD EPYC 9755).", "r²SCAN Fermi surface, in the DFT code (12 atoms): 139 s on 16 vCPUs (Intel Xeon).", "PBEsol Fermi surface, in the DFT code (12 atoms): 29 s on 16 vCPUs (Intel Xeon).", "RPBE Fermi surface, in the DFT code (12 atoms): 31 s on 16 vCPUs (Intel Xeon 6975P-C).", "r²SCAN with spin–orbit coupling Fermi surface, in the DFT code (12 atoms): 134 s on 16 vCPUs (Intel Xeon).", "LAK Fermi surface, in the DFT code (12 atoms): 90 s on 16 vCPUs (Intel Xeon).", "TASK Fermi surface, in the DFT code (12 atoms): 62 s on 16 vCPUs (Intel Xeon Platinum 8488C).", "HSE06 Fermi surface, in the DFT code (12 atoms): 139 s on 16 vCPUs (Intel Xeon 6975P-C).", "HSE06 Fermi surface after a search for lower electronic states, in the DFT code (12 atoms): 570 s on 16 vCPUs (Intel Xeon)."]}